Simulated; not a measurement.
{"formula": "VNiSb2", "space_group": "Pnma", "property": "magnetic ground state among collinear orders", "method": {"name": "r²SCAN", "program": "dft", "known_error": "On metals of V to Ni other than oxides and halides in our tests, it told rightly whether a magnet has a net moment or is an antiferromagnet in 82 of 96, made strong magnets' net moments 14% too large on average, and gave moments to 13 of 22 that have no magnetic order. Its competing phases and elements may have used any of our builds. Put on one zero, their energies agreed within 0.13 meV per atom in nine of ten, but about one magnetic run in fifty ended in another state."}, "notes": ["The moments are spins alone, and a site's is that within a sphere whose radius is about 0.4 of its atom's shortest bond.", "A label such as Sb2 counts that element's sites, in the structure's order.", "The values with spin–orbit coupling rest on a further run, with no atom moved and the spins started along c. All the others leave it out.", "Plain r²SCAN's moments in the antiferromagnetic metals that we tested were about right where the measured ones are large, but 1 to 2 μB too high where those are about 2 μB or less. Plain r²SCAN also gives moments, small or large, to many metals that have no magnetic order."], "caution": "Some of these results are doubtful; see the notes after them.", "values": {"magnetic_order": "antiferromagnetic", "kind_of_order_is_decided_in_this_method": true, "net_moment_μB_per_formula_unit": 0.0, "site_moments_μB": {"V": [2.08, -2.08], "Ni": [0.09, -0.09], "Sb2": [0.06, -0.06]}, "with_spin_orbit": {"sizes_of_spin_moments_μB": {"V": 2.08}}, "without_it_on_the_same_k_points": {"sizes_of_spin_moments_μB": {"V": 2.07}}, "list_of_orders": [{"order": "the ground state's order (spins opposed in all of the V–V pairs at 3.60 Å, none at 3.94 Å and none at 4.81 Å)", "energy_meV_per_magnetic_atom": -115}, {"order": "spins opposed in all of the V–V pairs at 3.60 Å, none at 3.94 Å and all at 4.81 Å", "energy_meV_per_magnetic_atom": -85}, {"order": "spins opposed in none of the V–V pairs at 3.60 Å, none at 3.94 Å and all at 4.81 Å", "energy_meV_per_magnetic_atom": -17.0}, {"order": "parallel spins", "energy_meV_per_magnetic_atom": 0}]}, "structure": {"cell": {"a": 5.6, "b": 3.936, "c": 13.301}, "sites": [["V", "4c", -0.0025, 0.25, 0.1648], ["Ni", "4c", 0.0178, 0.25, 0.3934], ["Sb", "4c", 0.1638, 0.25, 0.6964], ["Sb", "4c", 0.2234, 0.25, 0.9603]], "relaxed_in": "r²SCAN", "starting_structure": "a guess, made by putting other elements into a known structure and scaling its cell"}, "ground_state": {"method": "r²SCAN", "program": "dft", "energy_above_hull_meV_per_atom": 153}, "notes_on_the_results": {"notes": ["By their coarse meshes of k-points, the list's energies can be several meV off.", "Spins are opposed in all of the V–V pairs at 3.60 Å and in none at 3.94 Å. The spins form alternating (100) layers, 2.8 Å apart.", "This is the lowest state found from 17 collinear starts. The list's distances and energies, per V, are from rougher runs with fewer k-points, on one structure close to the final one. With the two compared states relaxed and with the full k-points, this state lies 113 meV per V below parallel spins. The list leaves out further states, from +21 up."]}}